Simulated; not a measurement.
{"series": "Thermal ALD from Ni(acac)2 and Si2Cl6 and then H2", "what_changes": "the film or its face", "about": "These values are gathered from the members' own records, and the series may have further members that aren't given here. A pair of members is compared in the methods that have both. The methods disagree on it if two put it in opposite orders, each by more than any stated margin, and it's otherwise too close to tell if one is within that margin. Signs are counted likewise. A percentage is null where the mean size is within the margin. Agreement between methods doesn't show that they're right.", "quantities": [{"quantity": "the lowest temperature at which one dose of the precursor by itself leaves a C atom a nm² in broken ligands, in K", "methods_and_checks": ["Our own mean-field simulations of thermal ALD on one face of the film, every 25 °C from 50 to 650 °C, with rate constants from plane-wave DFT: rev-vdW-DF2's structures and vibrations, and each functional's single points. Doses are 10 Pa of the precursor for 2 s and 100 Pa of each co-reactant for 10 s. optB88-vdW is close kin to rev-vdW-DF2, and RPBE has no dispersion, which can give a molecule a false barrier to landing. The model has only the film's own surface and buries free carbon only where a quantity says so, so it can miss the decomposition that ends a real window. It assumes that by-products never return, so that an uphill cycle can run, that a dose of Si or B limits itself, and that just one layer of a compound film can react in a cycle, and mixes freely. It also assumes that H and a co-reactant's own species don't crowd the precursor's, though in DFT's layers they do. Many windows rest on that, so a note gives rev-vdW-DF2's value with shared crowding where it differs. Each cycle has its own list of steps, whose choice can change a carbon-bearing precursor's growth hundreds of times, and decide whether there is any. A full layer can jam, since a step's products need their whole size in it, which can give a false lack of growth. Growth can be very sensitive to those sizes: making one residue 7% smaller cut one cycle's a hundredfold, and giving fragments that differ only in H their own sizes, in place of one, moved some onsets by over 200 K, in several functionals alike. Growth counts as the film's where it's near its composition, the precursor doesn't go on depositing with its residues, and no one foreign solid stays favoured, with over one atom a nm² of its foreign elements on the face, through all the doses (in unlimited growth, the precursor's) of the last cycle, or of most of the last ones where they swing. One usually is after some dose, so a real film may be impure. Growth doesn't count as self-limited where a longer dose of the precursor, or of a co-reactant with Al or Zn, was found to raise the deposit steeply, to several layers. All four functionals put every checked deposition from a halide, a carbonyl or RuO4 too far uphill, by about half of its enthalpy's mean size, so a lack of growth, or etching, may be false even where they agree. This model missed our pass mark against published processes (70% of each outcome right, and temperatures within 50 K, better than guessing their median and 75% in order). So did an earlier version, whose cases guided its changes. It ran at its own doses, on flat faces, and is fitted to no case, but wasn't built blind to any. Growth counted, self-limited or not, at any temperature that the paper tried, unless one foreign solid stayed favoured. The figures are rev-vdW-DF2's. Its new cases are too few for a pass. Of 6 processes that grew the metal, it grew it in 3, but all of those are just old cases with one more dose. In 6 that grew an oxide or a nitride, it grew no metal, but nothing else either. For 7 precursors, its temperatures of decomposition were a mean 219 K from the published ones (42% of the absolute temperature; +162 K with its sign), or 120 K (23%; +40 K) if their carbon can become graphite, against 85 K for guessing their median. Many of the published ones are only upper bounds, and one is disputed. On the old cases, which are no test of the changes, it grew the metal in 19 of the 24 that did (RPBE in 4, and rev-vdW-DF2 in 2 if every adsorbate crowds every other), and wrongly in 3 of the 11 that didn't. It was off by 78 K (16%; +58 K) in 18 lowest reported temperatures of growth, against 47 K for guessing, and by 267 K (50%; +255 K) in 8 of decomposition, or 126 K (24%; +37 K) with graphite, against 86 K. Temperatures outside 50 to 650 °C count as those ends, and without graphite 9 of the 15 precursors didn't decompose below 650 °C. Most of the processes that grew the metal burn the ligands of Ru, Rh or Ir, and none confirms the model's growth from a chloride, or of a silicide or an aluminide. The model also missed our pass mark on published processes for Co, Cu, Ni, Pt, W and four nitrides, with no silicide or aluminide among them. They were listed beforehand, but the model was then changed after runs on closely related cycles, and a few weren't calculated. In rev-vdW-DF2 it grew the metal in 13 of 15 that did (7 if every adsorbate crowds every other, and 4 in RPBE), though two of those were only a Cu precursor's own decomposition. The count stayed at 13 until more of nitrogen's steps were added, which made it 14, but that came after these results had been seen, so the gain is no test. It grew the metal in just 2 of 12 more that had been set aside as poorer tests. It grew a conducting nitride in 2 of 10 that did, and only from 450 °C. Of 28 that gave an oxide, another nitride or nothing, it wrongly grew the conductor in 11 (4 with that crowding), and nothing in 14. With O₂ or O₃ as the only co-reactant, all 12 processes of Co, Cu, Ni and W really gave oxides, but it gave the metal in 7. It was off by a mean 122 K (23% of the absolute temperature; +89 K with its sign) in 11 lowest reported temperatures of growth, most of all on the nitrides, against 79 K for guessing their median. In 11 temperatures of decomposition, many only bounds and none on Cu or Ni, it was off by 264 K (51%; +264 K), or 135 K (26%; +84 K) with graphite, against 66 K. Those figures count as 650 °C the 2 that didn't grow below that, and the 7 that didn't decompose (1 with graphite)."], "members": [{"member": "NiSi(010)", "note": "Perhaps lower in rev-vdW-DF2, r²SCAN+rVV10, optB88-vdW and RPBE. With shared crowding, 398 K. As the precursor lands, a ligand already lets go of much of its hold on the metal, so its binding includes that, and its first barriers aren't those of the whole molecule. Whether a search finds such a form is partly chance, and can make similar precursors' binding differ by over 2 eV. The precursor's carbon has no sink in the model's main runs, so any that stays shuts the face, and limits the growth by assumption. A lack of deposition by the precursor alone, or a window's upper end, is therefore no sign that it's stable. In the other limit, if its carbon can also become graphite with no barrier, which may be too easy, the precursor alone still stops up to 650 °C in rev-vdW-DF2. Other residues, or fragments that don't reach bare C, can still shut the face, so that is no sign of stability either. Near or below the simulated amounts of O*, DFT's layers rebuild the face or react, so their saturation is unsure, and a real face may go on reacting.", "rev-vdW-DF2": 323.0, "r²SCAN+rVV10": 323.0, "optB88-vdW": 323.0, "RPBE": 323.0}, {"member": "NiSi(111)", "note": "None up to 923 K in RPBE. Perhaps lower in rev-vdW-DF2, r²SCAN+rVV10 and optB88-vdW. Any metal from the precursor by itself grows at this compound face's rates, though it would soon cover the face, so such growth may be false. The precursor's carbon has no sink in the model's main runs, so any that stays shuts the face, and limits the growth by assumption. A lack of deposition by the precursor alone, or a window's upper end, is therefore no sign that it's stable. In the other limit, if its carbon can also become graphite with no barrier, which may be too easy, the precursor alone still stops up to 650 °C in rev-vdW-DF2. Other residues, or fragments that don't reach bare C, can still shut the face, so that is no sign of stability either. Near or below the simulated amounts of O*, DFT's layers rebuild the face or react, so their saturation is unsure, and a real face may go on reacting.", "rev-vdW-DF2": 323.0, "r²SCAN+rVV10": 323.0, "optB88-vdW": 323.0}, {"member": "NiSi₂(111)", "note": "None up to 923 K in RPBE. Perhaps lower in rev-vdW-DF2, r²SCAN+rVV10 and optB88-vdW. The precursor's carbon has no sink in the model's main runs, so any that stays shuts the face, and limits the growth by assumption. A lack of deposition by the precursor alone, or a window's upper end, is therefore no sign that it's stable. In the other limit, if its carbon can also become graphite with no barrier, which may be too easy, the precursor alone still stops up to 650 °C in rev-vdW-DF2. Other residues, or fragments that don't reach bare C, can still shut the face, so that is no sign of stability either. Near or below the simulated amounts of O*, DFT's layers rebuild the face or react, so their saturation is unsure, and a real face may go on reacting.", "rev-vdW-DF2": 323.0, "r²SCAN+rVV10": 323.0, "optB88-vdW": 323.0}], "agreement": {"margin": 25.0, "all methods but RPBE": {"on_each_member's_sign": {"agree": 3, "disagree": 0}, "on_each_pair's_order": {"agree": 0, "disagree": 0, "too_close_to_tell": 3}}, "all methods": {"on_each_member's_sign": {"agree": 3, "disagree": 0}, "on_each_pair's_order": {"agree": 0, "disagree": 0, "too_close_to_tell": 3}}, "r²SCAN+rVV10 against rev-vdW-DF2": {"on_each_member's_sign": {"agree": 3, "disagree": 0}, "on_each_pair's_order": {"agree": 0, "disagree": 0, "too_close_to_tell": 3}, "mean_difference": 0.0, "mean_absolute_difference_as_percent_of_the_mean_size": 0.0, "mean_absolute_difference_in_changes_between_members_as_percent_of_their_mean_size": null}, "optB88-vdW against rev-vdW-DF2": {"on_each_member's_sign": {"agree": 3, "disagree": 0}, "on_each_pair's_order": {"agree": 0, "disagree": 0, "too_close_to_tell": 3}, "mean_difference": 0.0, "mean_absolute_difference_as_percent_of_the_mean_size": 0.0, "mean_absolute_difference_in_changes_between_members_as_percent_of_their_mean_size": null}}}, {"quantity": "the width of the film's window of self-limited growth up to 400 °C, in K (25 for each temperature in it)", "methods_and_checks": ["Our own mean-field simulations of thermal ALD on one face of the film, every 25 °C from 50 to 650 °C, with rate constants from plane-wave DFT: rev-vdW-DF2's structures and vibrations, and each functional's single points. Doses are 10 Pa of the precursor for 2 s and 100 Pa of each co-reactant for 10 s. optB88-vdW is close kin to rev-vdW-DF2, and RPBE has no dispersion, which can give a molecule a false barrier to landing. The model has only the film's own surface and buries free carbon only where a quantity says so, so it can miss the decomposition that ends a real window. It assumes that by-products never return, so that an uphill cycle can run, that a dose of Si or B limits itself, and that just one layer of a compound film can react in a cycle, and mixes freely. It also assumes that H and a co-reactant's own species don't crowd the precursor's, though in DFT's layers they do. Many windows rest on that, so a note gives rev-vdW-DF2's value with shared crowding where it differs. Each cycle has its own list of steps, whose choice can change a carbon-bearing precursor's growth hundreds of times, and decide whether there is any. A full layer can jam, since a step's products need their whole size in it, which can give a false lack of growth. Growth can be very sensitive to those sizes: making one residue 7% smaller cut one cycle's a hundredfold, and giving fragments that differ only in H their own sizes, in place of one, moved some onsets by over 200 K, in several functionals alike. Growth counts as the film's where it's near its composition, the precursor doesn't go on depositing with its residues, and no one foreign solid stays favoured, with over one atom a nm² of its foreign elements on the face, through all the doses (in unlimited growth, the precursor's) of the last cycle, or of most of the last ones where they swing. One usually is after some dose, so a real film may be impure. Growth doesn't count as self-limited where a longer dose of the precursor, or of a co-reactant with Al or Zn, was found to raise the deposit steeply, to several layers. All four functionals put every checked deposition from a halide, a carbonyl or RuO4 too far uphill, by about half of its enthalpy's mean size, so a lack of growth, or etching, may be false even where they agree. This model missed our pass mark against published processes (70% of each outcome right, and temperatures within 50 K, better than guessing their median and 75% in order). So did an earlier version, whose cases guided its changes. It ran at its own doses, on flat faces, and is fitted to no case, but wasn't built blind to any. Growth counted, self-limited or not, at any temperature that the paper tried, unless one foreign solid stayed favoured. The figures are rev-vdW-DF2's. Its new cases are too few for a pass. Of 6 processes that grew the metal, it grew it in 3, but all of those are just old cases with one more dose. In 6 that grew an oxide or a nitride, it grew no metal, but nothing else either. For 7 precursors, its temperatures of decomposition were a mean 219 K from the published ones (42% of the absolute temperature; +162 K with its sign), or 120 K (23%; +40 K) if their carbon can become graphite, against 85 K for guessing their median. Many of the published ones are only upper bounds, and one is disputed. On the old cases, which are no test of the changes, it grew the metal in 19 of the 24 that did (RPBE in 4, and rev-vdW-DF2 in 2 if every adsorbate crowds every other), and wrongly in 3 of the 11 that didn't. It was off by 78 K (16%; +58 K) in 18 lowest reported temperatures of growth, against 47 K for guessing, and by 267 K (50%; +255 K) in 8 of decomposition, or 126 K (24%; +37 K) with graphite, against 86 K. Temperatures outside 50 to 650 °C count as those ends, and without graphite 9 of the 15 precursors didn't decompose below 650 °C. Most of the processes that grew the metal burn the ligands of Ru, Rh or Ir, and none confirms the model's growth from a chloride, or of a silicide or an aluminide. The model also missed our pass mark on published processes for Co, Cu, Ni, Pt, W and four nitrides, with no silicide or aluminide among them. They were listed beforehand, but the model was then changed after runs on closely related cycles, and a few weren't calculated. In rev-vdW-DF2 it grew the metal in 13 of 15 that did (7 if every adsorbate crowds every other, and 4 in RPBE), though two of those were only a Cu precursor's own decomposition. The count stayed at 13 until more of nitrogen's steps were added, which made it 14, but that came after these results had been seen, so the gain is no test. It grew the metal in just 2 of 12 more that had been set aside as poorer tests. It grew a conducting nitride in 2 of 10 that did, and only from 450 °C. Of 28 that gave an oxide, another nitride or nothing, it wrongly grew the conductor in 11 (4 with that crowding), and nothing in 14. With O₂ or O₃ as the only co-reactant, all 12 processes of Co, Cu, Ni and W really gave oxides, but it gave the metal in 7. It was off by a mean 122 K (23% of the absolute temperature; +89 K with its sign) in 11 lowest reported temperatures of growth, most of all on the nitrides, against 79 K for guessing their median. In 11 temperatures of decomposition, many only bounds and none on Cu or Ni, it was off by 264 K (51%; +264 K), or 135 K (26%; +84 K) with graphite, against 66 K. Those figures count as 650 °C the 2 that didn't grow below that, and the 7 that didn't decompose (1 with graphite)."], "members": [{"member": "NiSi(010)", "note": "As the precursor lands, a ligand already lets go of much of its hold on the metal, so its binding includes that, and its first barriers aren't those of the whole molecule. Whether a search finds such a form is partly chance, and can make similar precursors' binding differ by over 2 eV. The precursor's carbon has no sink in the model's main runs, so any that stays shuts the face, and limits the growth by assumption. A lack of deposition by the precursor alone, or a window's upper end, is therefore no sign that it's stable. In the other limit, if its carbon can also become graphite with no barrier, which may be too easy, the precursor alone still stops up to 650 °C in rev-vdW-DF2. Other residues, or fragments that don't reach bare C, can still shut the face, so that is no sign of stability either. At 350 to 400 °C in rev-vdW-DF2 the cycles don't settle, but swing, and their mean is given. Such swings need the model's uniform layer, and may not be real. Near or below the simulated amounts of O*, DFT's layers rebuild the face or react, so their saturation is unsure, and a real face may go on reacting.", "rev-vdW-DF2": 0.0, "r²SCAN+rVV10": 0.0, "optB88-vdW": 0.0, "RPBE": 0.0}, {"member": "NiSi(111)", "note": "Any metal from the precursor by itself grows at this compound face's rates, though it would soon cover the face, so such growth may be false. The precursor's carbon has no sink in the model's main runs, so any that stays shuts the face, and limits the growth by assumption. A lack of deposition by the precursor alone, or a window's upper end, is therefore no sign that it's stable. In the other limit, if its carbon can also become graphite with no barrier, which may be too easy, the precursor alone still stops up to 650 °C in rev-vdW-DF2. Other residues, or fragments that don't reach bare C, can still shut the face, so that is no sign of stability either. At 375 to 400 °C in r²SCAN+rVV10 the cycles don't settle, but swing, and their mean is given. Such swings need the model's uniform layer, and may not be real. Near or below the simulated amounts of O*, DFT's layers rebuild the face or react, so their saturation is unsure, and a real face may go on reacting.", "rev-vdW-DF2": 0.0, "r²SCAN+rVV10": 0.0, "optB88-vdW": 0.0, "RPBE": 0.0}, {"member": "NiSi₂(111)", "note": "The precursor's carbon has no sink in the model's main runs, so any that stays shuts the face, and limits the growth by assumption. A lack of deposition by the precursor alone, or a window's upper end, is therefore no sign that it's stable. In the other limit, if its carbon can also become graphite with no barrier, which may be too easy, the precursor alone still stops up to 650 °C in rev-vdW-DF2. Other residues, or fragments that don't reach bare C, can still shut the face, so that is no sign of stability either. Near or below the simulated amounts of O*, DFT's layers rebuild the face or react, so their saturation is unsure, and a real face may go on reacting.", "rev-vdW-DF2": 0.0, "r²SCAN+rVV10": 0.0, "optB88-vdW": 0.0, "RPBE": 0.0}], "agreement": {"margin": 25.0, "all methods but RPBE": {"on_each_member's_sign": {"agree": 0, "disagree": 0, "too_close_to_tell": 3}, "on_each_pair's_order": {"agree": 0, "disagree": 0, "too_close_to_tell": 3}}, "all methods": {"on_each_member's_sign": {"agree": 0, "disagree": 0, "too_close_to_tell": 3}, "on_each_pair's_order": {"agree": 0, "disagree": 0, "too_close_to_tell": 3}}, "r²SCAN+rVV10 against rev-vdW-DF2": {"on_each_member's_sign": {"agree": 0, "disagree": 0, "too_close_to_tell": 3}, "on_each_pair's_order": {"agree": 0, "disagree": 0, "too_close_to_tell": 3}, "mean_difference": 0.0, "mean_absolute_difference_as_percent_of_the_mean_size": null, "mean_absolute_difference_in_changes_between_members_as_percent_of_their_mean_size": null}, "optB88-vdW against rev-vdW-DF2": {"on_each_member's_sign": {"agree": 0, "disagree": 0, "too_close_to_tell": 3}, "on_each_pair's_order": {"agree": 0, "disagree": 0, "too_close_to_tell": 3}, "mean_difference": 0.0, "mean_absolute_difference_as_percent_of_the_mean_size": null, "mean_absolute_difference_in_changes_between_members_as_percent_of_their_mean_size": null}, "RPBE against rev-vdW-DF2": {"on_each_member's_sign": {"agree": 0, "disagree": 0, "too_close_to_tell": 3}, "on_each_pair's_order": {"agree": 0, "disagree": 0, "too_close_to_tell": 3}, "mean_difference": 0.0, "mean_absolute_difference_as_percent_of_the_mean_size": null, "mean_absolute_difference_in_changes_between_members_as_percent_of_their_mean_size": null}}}]}